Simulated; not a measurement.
{"material": "I4/mmm Ba₂ZnN₂(001) on Pbca ZnSb(010)", "family": "junctions of semiconductors and insulators", "design": {"substrate": "ZnSb", "film": "Ba2ZnN2", "fit": 1}, "method": "One abrupt interface between two stoichiometric slabs in vacuum, at 0 K, with the film strained to the substrate. Indices are on the axes of each space group's standard setting. Each crystal was relaxed beforehand in r²SCAN+rVV10 in VASP. The learned potential PET-MAD ranked its faces and endings, and with D3 chose the arrangement, and but for magnetic metals and some other magnets set the film's thinning and inner displacements and each slab's far face, which DFT holds as they are. r²SCAN+rVV10 in our DFT code (PAW, 480 eV, dipole correction) relaxed up to 6 Å on each side of the interface, and the same atoms of each slab alone, for up to three pairs of endings. The values are those of the pair with the highest work of separation less the cost of its two cuts, which is the potential's less what the bare slabs gain in DFT. Band edges are those of the unstrained bulk crystals in HSE06, plus any spin–orbit shift, lined up by the atoms' potentials in each slab's middle, and followed to the interface along any field there. The spin–orbit shifts of ZnSb and Ba₂ZnN₂ are from r²SCAN in VASP.", "check_against_measurements": {"summary": "The valence offsets were compared with published measurements on 103 pairs, whatever face was measured, and the conduction offsets on 40, many of them derived from measured gaps. They were 0.91 and 0.93 eV off (root mean square). Half of the valence offsets were within 0.38 eV, but 19 missed by over 1 eV, and the worst by 3.9 eV. Sorted afterwards, those with a face that is said to be made neutral by a partly filled plane, or with a warning of a field, did no better than predicting no change, and those with a gap of over 6 eV were about 1.2 eV off. The work and the dipole are unchecked. About a fifth of the library was added after this comparison: most of its magnets, ordered alloys and semimetals, every crystal of over 24 atoms, and those with Pr, Nd or a noble gas.", "properties": {"valence offset": {"bar": "missed, with a mean error in a change of 0.92 eV, against a bar of 0.35 and 1.76 for predicting no change", "least_change_taken_as_resolved": "0.95 eV"}, "conduction offset": {"bar": "missed, with a mean error in a change of 0.70 eV, against a bar of 0.35 and 1.42 for predicting no change", "least_change_taken_as_resolved": "0.95 eV"}}}, "known_limit": "Our DFT code often warns that a k-mesh, which is shifted off Γ, lacks the crystal's symmetry. For 107 bulk crystals with that warning, the HSE06 gaps were within 0.1 eV of VASP's. Its effect on the slabs is untested.", "warnings": ["Nothing tests how far the two crystals would react in time, or whether this interface could be grown. Other faces, endings or oxygen contents can give very different values."], "caution": "Some of these results are doubtful; see the notes after them.", "substrate": {"formula": "ZnSb", "space_group": "Pbca", "lattice_lengths_A": [6.194, 7.691, 8.097], "face": "(010)", "cells_in_the_ending": 1, "outer_planes_before_relaxing": "Zn₂Sb₂, Zn₂Sb₂ at 1.5 Å", "on_the_relaxed_bare_face": "each element's outermost atom lies at a depth of 0.0 Å for Sb and 0.9 Å for Zn", "hse06_gap_eV": 0.57, "r2scan_rvv10_gap_without_spin_orbit_coupling_eV": 0.43, "spin_orbit_coupling_included": true, "bare_ionisation_energy_eV": 4.56, "bare_electron_affinity_eV": 3.99}, "film": {"formula": "Ba2ZnN2", "space_group": "I4/mmm", "lattice_lengths_A": [4.146, 4.146, 12.914], "face": "(001)", "cells_in_the_ending": 1, "outer_planes_before_relaxing": "BaN, Zn at 2.0 Å", "on_the_relaxed_bare_face": "each element's outermost atom lies at a depth of 0.0 Å for Ba, 0.6 Å for N and 2.3 Å for Zn", "note": "The lattice lengths are the unstrained crystal's, and the bare levels the strained film's.", "hse06_gap_eV": 1.18, "r2scan_rvv10_gap_without_spin_orbit_coupling_eV": 0.67, "spin_orbit_coupling_included": true, "bare_ionisation_energy_eV": 2.44, "bare_electron_affinity_eV": 1.26}, "fit": "6 cells of Ba₂ZnN₂(001) on 2 of ZnSb(010), with [010] along [001], in 100.3 Å² and 216 atoms; the film is strained by −0.4% and −2.3% in the plane and +1.2% along its normal", "values": {"valence_offset_eV": 0.19, "conduction_offset_eV": 0.8, "work_of_separation_J_per_m2": 0.57, "shortest_distance_across_A": 3.47, "interface_dipole_eV": -1.96, "alignment": "staggered (type II), with the lower conduction edge in ZnSb and the higher valence edge in Ba₂ZnN₂"}, "standard_errors": {"valence_offset_eV": 0.2, "conduction_offset_eV": 0.2, "interface_dipole_eV": 0.2}, "definitions": {"valence_offset_eV": "The film's valence edge less the substrate's.", "conduction_offset_eV": "The film's conduction edge less the substrate's.", "work_of_separation_J_per_m2": "The energy to part the interface into two relaxed slabs, with the film still strained.", "shortest_distance_across_A": "The shortest distance between an atom of the substrate and one of the film.", "interface_dipole_eV": "How far joining raises the film's levels against the substrate's, from where a common vacuum level puts them.", "standard_errors": "Rough allowances for tied endings, a field in a slab, charge in r²SCAN's bands or a semimetal's gap on the k-mesh. They aren't statistical, and leave out the method's own error."}, "search": ["the learned potential PET-MAD, with D3's dispersion, relaxed 32 placings, and has a work of separation of 0.67 J/m² for this one", "ZnSb ends, before relaxing and in one cell of its face, in Zn₂Sb₂, Zn₂Sb₂ at 1.5 Å", "Ba₂ZnN₂ ends, before relaxing and in one cell of its face, in BaN, Zn at 2.0 Å"], "other_endings": [], "bonding": "shortest distance across 3.47 Å (Ba–Sb, the film's atom first); contacts within 1.17 times their covalent radii and 0.7 Å of both atoms' shortest: Ba–Sb 7.0 per nm² at 3.47–3.96 Å", "structure": {"cell_A": [[0.0, 8.097, 0.0], [-12.388, 0.0, 0.0], [0.0, 0.0, 61.44]], "symbols": "Zn Zn Sb Sb Sb Sb Zn Zn Zn Zn Sb Sb Sb Sb Zn Zn Zn Zn Sb Sb Sb Sb Zn Zn Zn Zn Sb Sb Sb Sb Zn Zn Zn Zn Sb Sb Sb Sb Zn Zn Zn Zn Sb Sb Sb Sb Zn Zn Zn Zn Sb Sb Sb Sb Zn Zn Zn Zn Sb Sb Sb Sb Zn Zn Zn Zn Sb Sb Sb Sb Zn Zn Zn Zn Sb Sb Sb Sb Zn Zn Zn Zn Sb Sb Sb Sb Zn Zn Zn Zn Sb Sb Sb Sb Zn Zn Ba N Zn N Ba Ba N Zn N Ba Ba N Zn N Ba Ba N Zn N Ba Ba N Zn N Ba Ba N Zn N Ba Ba N Zn N Ba Ba N Zn N Ba Ba N Zn N Ba Ba N Zn N Ba Ba N Zn N Ba Ba N Zn N Ba Ba N Zn N Ba Ba N Zn N Ba Ba N Zn N Ba Ba N Zn N Ba Ba N Zn N Ba Ba N Zn N Ba Ba N Zn N Ba Ba N Zn N Ba Ba N Zn N Ba Ba N Zn N Ba Ba N Zn N Ba Ba N Zn N Ba", "substrate_atoms": 96, "positions_from_the_learned_potential_A": [[-3.65, 7.17, 7.58], [-0.56, 4.98, 7.58], [-5.34, 0.86, 6.62], [-2.24, 3.2, 6.62], [-0.96, 7.44, 8.19], [-4.06, 4.7, 8.19], [-3.01, 1.38, 8.37], [-6.11, 2.67, 8.37], [-5.99, 7.08, 10.56], [-2.9, 5.07, 10.56], [-4.01, 0.89, 10.77], [-0.92, 3.17, 10.78], [-2.22, 7.21, 12.02], [-5.31, 4.93, 12.02], [-0.24, 1.02, 12.19], [-3.34, 3.02, 12.19], [-3.34, 7.07, 14.42], [-0.24, 5.07, 14.42], [-5.31, 0.89, 14.59], [-2.22, 3.16, 14.59], [-0.88, 7.21, 15.87], [-3.98, 4.93, 15.87], [-2.86, 1.02, 16.04], [-5.95, 3.02, 16.04], [-5.95, 7.07, 18.27], [-2.86, 5.07, 18.27], [-3.98, 0.89, 18.43], [-0.88, 3.16, 18.43], [-2.22, 7.21, 19.71], [-5.31, 4.93, 19.71], [-0.24, 1.02, 19.88], [-3.34, 3.02, 19.88], [-3.34, 7.07, 22.11], [-0.24, 5.07, 22.11], [-5.31, 0.89, 22.28], [-2.22, 3.16, 22.28], [-0.91, 7.21, 23.53], [-4.02, 4.93, 23.51], [-2.89, 1.02, 23.73], [-6.0, 3.02, 23.76], [-6.04, 6.81, 25.85], [-2.92, 5.43, 25.84], [-4.05, 0.73, 26.11], [-0.96, 3.4, 26.17], [-2.21, 7.25, 27.58], [-5.25, 5.0, 27.59], [-0.49, 0.95, 26.74], [-3.6, 3.16, 26.74], [-9.84, 7.17, 7.58], [-6.75, 4.98, 7.58], [-11.53, 0.86, 6.62], [-8.43, 3.2, 6.62], [-7.16, 7.44, 8.19], [-10.26, 4.7, 8.19], [-9.2, 1.38, 8.37], [-12.3, 2.67, 8.37], [-12.19, 7.08, 10.56], [-9.09, 5.07, 10.56], [-10.21, 0.89, 10.77], [-7.11, 3.17, 10.78], [-8.41, 7.21, 12.02], [-11.51, 4.93, 12.02], [-6.44, 1.02, 12.19], [-9.53, 3.02, 12.19], [-9.53, 7.07, 14.42], [-6.44, 5.07, 14.42], [-11.51, 0.89, 14.59], [-8.41, 3.16, 14.59], [-7.08, 7.21, 15.87], [-10.17, 4.93, 15.87], [-9.05, 1.02, 16.04], [-12.15, 3.02, 16.04], [-12.15, 7.07, 18.27], [-9.05, 5.07, 18.27], [-10.17, 0.89, 18.43], [-7.08, 3.16, 18.43], [-8.41, 7.21, 19.71], [-11.51, 4.93, 19.71], [-6.44, 1.02, 19.88], [-9.53, 3.02, 19.88], [-9.53, 7.07, 22.11], [-6.44, 5.07, 22.11], [-11.51, 0.89, 22.28], [-8.41, 3.16, 22.28], [-7.11, 7.22, 23.51], [-10.22, 4.92, 23.51], [-9.09, 1.02, 23.72], [-12.2, 3.02, 23.76], [-12.22, 6.75, 25.89], [-9.12, 5.41, 25.83], [-10.26, 0.72, 26.09], [-7.14, 3.41, 26.16], [-8.4, 7.24, 27.52], [-11.49, 4.94, 27.67], [-6.67, 0.98, 26.79], [-9.8, 3.15, 26.72], [-11.21, 5.49, 54.82], [-9.15, 7.51, 54.4], [-9.15, 7.52, 52.6], [-9.16, 7.52, 50.78], [-7.09, 1.44, 50.62], [-9.16, 7.52, 48.17], [-7.09, 1.44, 47.96], [-11.22, 5.49, 46.14], [-11.22, 5.49, 44.31], [-9.15, 7.52, 44.1], [-11.22, 5.49, 41.64], [-9.15, 7.52, 41.43], [-9.16, 7.52, 39.6], [-9.15, 7.52, 37.78], [-7.09, 1.44, 37.57], [-9.16, 7.53, 35.08], [-7.05, 1.38, 35.02], [-10.99, 5.56, 33.25], [-7.81, 1.9, 31.54], [-8.38, 7.35, 30.97], [-7.08, 5.49, 54.82], [-5.02, 7.51, 54.4], [-5.02, 7.52, 52.6], [-5.03, 7.52, 50.78], [-2.96, 1.44, 50.62], [-5.03, 7.52, 48.17], [-2.96, 1.44, 47.96], [-7.09, 5.49, 46.14], [-7.09, 5.49, 44.31], [-5.03, 7.52, 44.1], [-7.09, 5.49, 41.64], [-5.03, 7.52, 41.43], [-5.03, 7.52, 39.6], [-5.03, 7.52, 37.78], [-2.96, 1.44, 37.57], [-5.01, 7.53, 35.05], [-2.95, 1.39, 34.97], [-6.82, 5.54, 33.26], [-3.64, 1.8, 31.46], [-4.22, 7.27, 30.71], [-2.95, 5.49, 54.82], [-0.89, 7.51, 54.4], [-0.89, 7.52, 52.6], [-0.9, 7.52, 50.78], [-11.22, 1.44, 50.62], [-0.9, 7.52, 48.17], [-11.22, 1.44, 47.96], [-2.96, 5.49, 46.14], [-2.96, 5.49, 44.31], [-0.9, 7.52, 44.1], [-2.96, 5.49, 41.64], [-0.9, 7.52, 41.43], [-0.9, 7.52, 39.6], [-0.9, 7.52, 37.78], [-11.22, 1.44, 37.57], [-0.9, 7.53, 35.05], [-11.2, 1.38, 34.97], [-2.7, 5.53, 33.19], [-11.92, 1.8, 31.46], [-0.09, 7.24, 30.69], [-11.21, 1.44, 54.82], [-9.15, 3.46, 54.4], [-9.15, 3.47, 52.6], [-9.16, 3.47, 50.78], [-7.09, 5.49, 50.62], [-9.16, 3.47, 48.17], [-7.09, 5.49, 47.96], [-11.22, 1.44, 46.14], [-11.22, 1.44, 44.31], [-9.15, 3.47, 44.1], [-11.22, 1.44, 41.64], [-9.15, 3.47, 41.43], [-9.16, 3.47, 39.6], [-9.15, 3.47, 37.78], [-7.09, 5.49, 37.57], [-9.16, 3.48, 35.07], [-7.17, 5.42, 35.04], [-11.45, 1.51, 33.17], [-6.24, 5.87, 31.61], [-9.87, 3.31, 30.73], [-7.08, 1.44, 54.82], [-5.02, 3.46, 54.4], [-5.02, 3.47, 52.6], [-5.03, 3.47, 50.78], [-2.96, 5.49, 50.62], [-5.03, 3.47, 48.17], [-2.96, 5.49, 47.96], [-7.09, 1.44, 46.14], [-7.09, 1.44, 44.31], [-5.03, 3.47, 44.1], [-7.09, 1.44, 41.64], [-5.03, 3.47, 41.43], [-5.03, 3.47, 39.6], [-5.03, 3.47, 37.78], [-2.96, 5.49, 37.57], [-5.01, 3.47, 35.08], [-3.0, 5.43, 34.99], [-7.31, 1.58, 33.23], [-2.15, 5.79, 31.51], [-5.72, 3.3, 30.77], [-2.95, 1.44, 54.82], [-0.89, 3.46, 54.4], [-0.89, 3.47, 52.6], [-0.9, 3.47, 50.78], [-11.22, 5.49, 50.62], [-0.9, 3.47, 48.17], [-11.22, 5.49, 47.96], [-2.96, 1.44, 46.14], [-2.96, 1.44, 44.31], [-0.9, 3.47, 44.1], [-2.96, 1.44, 41.64], [-0.9, 3.47, 41.43], [-0.9, 3.47, 39.6], [-0.9, 3.47, 37.78], [-11.22, 5.49, 37.57], [-0.89, 3.47, 35.05], [-11.28, 5.43, 35.03], [-3.18, 1.54, 33.17], [-10.43, 5.84, 31.58], [-1.58, 3.23, 30.62]], "relaxed_positions_A": [[-3.65, 7.17, 7.58], [-0.56, 4.98, 7.58], [-5.34, 0.86, 6.62], [-2.24, 3.2, 6.62], [-0.96, 7.44, 8.19], [-4.06, 4.7, 8.19], [-3.01, 1.38, 8.37], [-6.11, 2.67, 8.37], [-5.99, 7.08, 10.56], [-2.9, 5.07, 10.56], [-4.01, 0.89, 10.77], [-0.92, 3.17, 10.78], [-2.22, 7.21, 12.02], [-5.31, 4.93, 12.02], [-0.24, 1.02, 12.19], [-3.34, 3.02, 12.19], [-3.34, 7.07, 14.42], [-0.24, 5.07, 14.42], [-5.31, 0.89, 14.59], [-2.22, 3.16, 14.59], [-0.88, 7.21, 15.87], [-3.98, 4.93, 15.87], [-2.86, 1.02, 16.04], [-5.95, 3.02, 16.04], [-5.95, 7.07, 18.27], [-2.86, 5.07, 18.27], [-3.98, 0.89, 18.43], [-0.88, 3.16, 18.43], [-2.22, 7.21, 19.71], [-5.31, 4.93, 19.71], [-0.24, 1.02, 19.88], [-3.34, 3.02, 19.88], [-3.34, 7.07, 22.11], [-0.24, 5.07, 22.11], [-5.31, 0.89, 22.28], [-2.22, 3.16, 22.28], [-0.9, 7.2, 23.56], [-4.0, 4.93, 23.54], [-2.87, 1.01, 23.73], [-5.99, 3.03, 23.78], [-5.99, 6.8, 25.87], [-2.89, 5.44, 25.87], [-4.01, 0.74, 26.14], [-0.92, 3.39, 26.17], [-2.19, 7.25, 27.65], [-5.19, 5.03, 27.65], [-0.45, 0.95, 26.85], [-3.55, 3.16, 26.86], [-9.84, 7.17, 7.58], [-6.75, 4.98, 7.58], [-11.53, 0.86, 6.62], [-8.43, 3.2, 6.62], [-7.16, 7.44, 8.19], [-10.26, 4.7, 8.19], [-9.2, 1.38, 8.37], [-12.3, 2.67, 8.37], [-12.19, 7.08, 10.56], [-9.09, 5.07, 10.56], [-10.21, 0.89, 10.77], [-7.11, 3.17, 10.78], [-8.41, 7.21, 12.02], [-11.51, 4.93, 12.02], [-6.44, 1.02, 12.19], [-9.53, 3.02, 12.19], [-9.53, 7.07, 14.42], [-6.44, 5.07, 14.42], [-11.51, 0.89, 14.59], [-8.41, 3.16, 14.59], [-7.08, 7.21, 15.87], [-10.17, 4.93, 15.87], [-9.05, 1.02, 16.04], [-12.15, 3.02, 16.04], [-12.15, 7.07, 18.27], [-9.05, 5.07, 18.27], [-10.17, 0.89, 18.43], [-7.08, 3.16, 18.43], [-8.41, 7.21, 19.71], [-11.51, 4.93, 19.71], [-6.44, 1.02, 19.88], [-9.53, 3.02, 19.88], [-9.53, 7.07, 22.11], [-6.44, 5.07, 22.11], [-11.51, 0.89, 22.28], [-8.41, 3.16, 22.28], [-7.09, 7.21, 23.52], [-10.2, 4.93, 23.54], [-9.07, 1.02, 23.73], [-12.18, 3.02, 23.75], [-12.21, 6.75, 25.93], [-9.15, 5.42, 25.89], [-10.22, 0.72, 26.12], [-7.11, 3.43, 26.2], [-8.34, 7.26, 27.55], [-11.5, 4.93, 27.72], [-6.62, 0.99, 26.84], [-9.77, 3.16, 26.8], [-11.21, 5.48, 54.88], [-9.15, 7.5, 54.46], [-9.16, 7.5, 52.65], [-9.16, 7.51, 50.84], [-7.1, 1.43, 50.68], [-9.16, 7.5, 48.23], [-7.09, 1.43, 48.02], [-11.22, 5.48, 46.19], [-11.22, 5.48, 44.37], [-9.16, 7.5, 44.16], [-11.22, 5.48, 41.69], [-9.16, 7.5, 41.48], [-9.16, 7.5, 39.66], [-9.16, 7.5, 37.83], [-7.09, 1.43, 37.62], [-9.16, 7.52, 35.12], [-7.06, 1.37, 35.04], [-11.03, 5.53, 33.26], [-7.76, 1.88, 31.55], [-8.43, 7.35, 31.01], [-7.08, 5.48, 54.88], [-5.02, 7.5, 54.46], [-5.03, 7.5, 52.65], [-5.03, 7.51, 50.84], [-2.97, 1.43, 50.68], [-5.03, 7.5, 48.23], [-2.96, 1.43, 48.02], [-7.09, 5.48, 46.19], [-7.09, 5.48, 44.37], [-5.03, 7.5, 44.16], [-7.09, 5.48, 41.69], [-5.03, 7.5, 41.48], [-5.03, 7.5, 39.66], [-5.03, 7.5, 37.83], [-2.96, 1.43, 37.62], [-5.02, 7.52, 35.08], [-2.95, 1.38, 35.0], [-6.87, 5.51, 33.28], [-3.6, 1.78, 31.46], [-4.26, 7.27, 30.74], [-2.95, 5.48, 54.88], [-0.89, 7.5, 54.46], [-0.9, 7.5, 52.65], [-0.9, 7.51, 50.84], [-11.23, 1.43, 50.68], [-0.9, 7.5, 48.23], [-11.22, 1.43, 48.02], [-2.96, 5.48, 46.19], [-2.96, 5.48, 44.37], [-0.9, 7.5, 44.16], [-2.96, 5.48, 41.69], [-0.9, 7.5, 41.48], [-0.9, 7.5, 39.66], [-0.9, 7.5, 37.83], [-11.22, 1.43, 37.62], [-0.91, 7.51, 35.09], [-11.2, 1.37, 34.99], [-2.74, 5.51, 33.21], [-11.88, 1.78, 31.46], [-0.14, 7.24, 30.76], [-11.21, 1.43, 54.88], [-9.15, 3.45, 54.46], [-9.16, 3.46, 52.65], [-9.16, 3.46, 50.84], [-7.1, 5.48, 50.68], [-9.16, 3.45, 48.23], [-7.09, 5.48, 48.02], [-11.22, 1.43, 46.19], [-11.22, 1.43, 44.37], [-9.16, 3.45, 44.16], [-11.22, 1.43, 41.69], [-9.16, 3.45, 41.48], [-9.16, 3.45, 39.66], [-9.16, 3.45, 37.83], [-7.09, 5.48, 37.62], [-9.16, 3.47, 35.1], [-7.15, 5.4, 35.07], [-11.42, 1.5, 33.18], [-6.32, 5.86, 31.61], [-9.85, 3.3, 30.74], [-7.08, 1.43, 54.88], [-5.02, 3.45, 54.46], [-5.03, 3.46, 52.65], [-5.03, 3.46, 50.84], [-2.97, 5.48, 50.68], [-5.03, 3.45, 48.23], [-2.96, 5.48, 48.02], [-7.09, 1.43, 46.19], [-7.09, 1.43, 44.37], [-5.03, 3.45, 44.16], [-7.09, 1.43, 41.69], [-5.03, 3.45, 41.48], [-5.03, 3.45, 39.66], [-5.03, 3.45, 37.83], [-2.96, 5.48, 37.62], [-5.0, 3.46, 35.12], [-3.0, 5.42, 35.02], [-7.27, 1.56, 33.25], [-2.21, 5.78, 31.52], [-5.69, 3.3, 30.81], [-2.95, 1.43, 54.88], [-0.89, 3.45, 54.46], [-0.9, 3.46, 52.65], [-0.9, 3.46, 50.84], [-11.23, 5.48, 50.68], [-0.9, 3.45, 48.23], [-11.22, 5.48, 48.02], [-2.96, 1.43, 46.19], [-2.96, 1.43, 44.37], [-0.9, 3.45, 44.16], [-2.96, 1.43, 41.69], [-0.9, 3.45, 41.48], [-0.9, 3.45, 39.66], [-0.9, 3.45, 37.83], [-11.22, 5.48, 37.62], [-0.89, 3.46, 35.09], [-11.28, 5.42, 35.06], [-3.15, 1.51, 33.18], [-10.49, 5.8, 31.58], [-1.57, 3.23, 30.65]], "largest_force_eV_per_A": 0.032}, "notes_on_the_results": {"warnings": ["Alone, the slab of Ba₂ZnN₂ has states deep in its gap, as a face that isn't fully reconstructed does. Its bare levels, the dipole and the work may therefore be far from a real surface's, and so may the line-up where the crystals hardly bond.", "In r²SCAN's narrower gaps the two crystals' bands overlap, so charge that passes between them may make the offsets too small.", "The comparison with measurements had no search of the whole zone, and took every spin–orbit shift from r²SCAN, so it doesn't test how the edges of ZnSb are found here."]}, "run_times": ["structure search with the learned potential PET-MAD and D3 (216 atoms): 435 s on 16 vCPUs (AMD EPYC).", "r²SCAN+rVV10 potentials and edges of a bulk crystal in our DFT code, 2 runs (5 to 16 atoms): 5 to 7 s each on 16 vCPUs (AMD EPYC).", "HSE06 band edges of a bulk crystal in our DFT code, 2 runs (5 to 16 atoms): 9 to 23 s each on 16 vCPUs (AMD EPYC, Intel Xeon).", "r²SCAN+rVV10 relaxation of a slab in our DFT code, 2 runs (120 to 216 atoms): 1,213 to 9,882 s each on 16 vCPUs (Intel Xeon).", "r²SCAN+rVV10 single point of a slab in our DFT code (216 atoms): 1,499 s on 60 vCPUs (Intel Xeon).", "r²SCAN+rVV10 relaxation of a slab in our DFT code (96 atoms): 150 s on 16 vCPUs (Intel Xeon).", "r²SCAN+rVV10 single point of a slab in our DFT code (96 atoms): 130 s on 16 vCPUs (Intel Xeon).", "r²SCAN+rVV10 single point of a slab in our DFT code (120 atoms): 685 s on 16 vCPUs (Intel Xeon).", "HSE06 band edges of ZnSb, at listed points and over the zone, in our DFT code (16 atoms): 21 s on 16 vCPUs (AMD EPYC).", "HSE06 band edges of Ba₂ZnN₂, at listed points and over the zone, in our DFT code (5 atoms): 12 s on 16 vCPUs (AMD EPYC)."]}